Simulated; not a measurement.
{"series": "Thermal ALD from [Cu(iPr-amd)]2 and Al(CH3)3", "what_changes": "the film or its face", "about": "These values are gathered from the members' own records, and the series may have further members that aren't given here. A pair of members is compared in the methods that have both. The methods disagree on it if two put it in opposite orders, each by more than any stated margin, and it's otherwise too close to tell if one is within that margin. Signs are counted likewise. A percentage is null where the mean size is within the margin. Agreement between methods doesn't show that they're right.", "quantities": [{"quantity": "the lowest temperature at which the precursor by itself goes on depositing its metal, or a carbide, nitride, oxide or phosphide of it, in K", "methods_and_checks": ["Our own mean-field simulations of thermal ALD on one face of the film, every 25 °C from 50 to 650 °C, with rate constants from plane-wave DFT: rev-vdW-DF2's structures and vibrations, and each functional's single points. Doses are 10 Pa of the precursor for 2 s and 100 Pa of each co-reactant for 10 s. optB88-vdW is close kin to rev-vdW-DF2, and RPBE has no dispersion, which can give a molecule a false barrier to landing. The model has only the film's own surface and buries free carbon only where a quantity says so, so it can miss the decomposition that ends a real window. It assumes that by-products never return, so that an uphill cycle can run, that a dose of Si or B limits itself, and that just one layer of a compound film can react in a cycle, and mixes freely. It also assumes that H and a co-reactant's own species don't crowd the precursor's, though in DFT's layers they do. Many windows rest on that, so a note gives rev-vdW-DF2's value with shared crowding where it differs. Each cycle has its own list of steps, whose choice can change a carbon-bearing precursor's growth hundreds of times, and decide whether there is any. A full layer can jam, since a step's products need their whole size in it, which can give a false lack of growth. Growth can be very sensitive to those sizes: making one residue 7% smaller cut one cycle's a hundredfold, and giving fragments that differ only in H their own sizes, in place of one, moved some onsets by over 200 K, in several functionals alike. Growth counts as the film's where it's near its composition, the precursor doesn't go on depositing with its residues, and no one foreign solid stays favoured, with over one atom a nm² of its foreign elements on the face, through all the doses (in unlimited growth, the precursor's) of the last cycle, or of most of the last ones where they swing. One usually is after some dose, so a real film may be impure. Growth doesn't count as self-limited where a longer dose of the precursor, or of a co-reactant with Al or Zn, was found to raise the deposit steeply, to several layers. All four functionals put every checked deposition from a halide, a carbonyl or RuO4 too far uphill, by about half of its enthalpy's mean size, so a lack of growth, or etching, may be false even where they agree. This model missed our pass mark against published processes (70% of each outcome right, and temperatures within 50 K, better than guessing their median and 75% in order). So did an earlier version, whose cases guided its changes. It ran at its own doses, on flat faces, and is fitted to no case, but wasn't built blind to any. Growth counted, self-limited or not, at any temperature that the paper tried, unless one foreign solid stayed favoured. The figures are rev-vdW-DF2's. Its new cases are too few for a pass. Of 6 processes that grew the metal, it grew it in 3, but all of those are just old cases with one more dose. In 6 that grew an oxide or a nitride, it grew no metal, but nothing else either. For 7 precursors, its temperatures of decomposition were a mean 219 K from the published ones (42% of the absolute temperature; +162 K with its sign), or 120 K (23%; +40 K) if their carbon can become graphite, against 85 K for guessing their median. Many of the published ones are only upper bounds, and one is disputed. On the old cases, which are no test of the changes, it grew the metal in 19 of the 24 that did (RPBE in 4, and rev-vdW-DF2 in 2 if every adsorbate crowds every other), and wrongly in 3 of the 11 that didn't. It was off by 78 K (16%; +58 K) in 18 lowest reported temperatures of growth, against 47 K for guessing, and by 267 K (50%; +255 K) in 8 of decomposition, or 126 K (24%; +37 K) with graphite, against 86 K. Temperatures outside 50 to 650 °C count as those ends, and without graphite 9 of the 15 precursors didn't decompose below 650 °C. Most of the processes that grew the metal burn the ligands of Ru, Rh or Ir, and none confirms the model's growth from a chloride, or of a silicide or an aluminide. The model also missed our pass mark on published processes for Co, Cu, Ni, Pt, W and four nitrides, with no silicide or aluminide among them. They were listed beforehand, but the model was then changed after runs on closely related cycles, and a few weren't calculated. In rev-vdW-DF2 it grew the metal in 13 of 15 that did (7 if every adsorbate crowds every other, and 4 in RPBE), though two of those were only a Cu precursor's own decomposition. The count stayed at 13 until more of nitrogen's steps were added, which made it 14, but that came after these results had been seen, so the gain is no test. It grew the metal in just 2 of 12 more that had been set aside as poorer tests. It grew a conducting nitride in 2 of 10 that did, and only from 450 °C. Of 28 that gave an oxide, another nitride or nothing, it wrongly grew the conductor in 11 (4 with that crowding), and nothing in 14. With O₂ or O₃ as the only co-reactant, all 12 processes of Co, Cu, Ni and W really gave oxides, but it gave the metal in 7. It was off by a mean 122 K (23% of the absolute temperature; +89 K with its sign) in 11 lowest reported temperatures of growth, most of all on the nitrides, against 79 K for guessing their median. In 11 temperatures of decomposition, many only bounds and none on Cu or Ni, it was off by 264 K (51%; +264 K), or 135 K (26%; +84 K) with graphite, against 66 K. Those figures count as 650 °C the 2 that didn't grow below that, and the 7 that didn't decompose (1 with graphite)."], "members": [{"member": "Cu(111)", "note": "No temperature can be given in RPBE. Perhaps lower in rev-vdW-DF2, r²SCAN+rVV10 and optB88-vdW. As the precursor lands, a ligand already lets go of much of its hold on the metal, so its binding includes that, and its first barriers aren't those of the whole molecule. Whether a search finds such a form is partly chance, and can make similar precursors' binding differ by over 2 eV. The precursor's carbon has no sink in the model's main runs, so any that stays shuts the face, and limits the growth by assumption. A lack of deposition by the precursor alone, or a window's upper end, is therefore no sign that it's stable. In the other limit, if its carbon can also become graphite with no barrier, which may be too easy, the precursor alone first goes on depositing at 50 °C in rev-vdW-DF2. Only bare C atoms and chains become graphite, so any other fragments can jam the face, and delay that by over 100 K.", "rev-vdW-DF2": 323.0, "r²SCAN+rVV10": 323.0, "optB88-vdW": 323.0}, {"member": "η₂-CuAl(001)", "note": "Any metal from the precursor by itself grows at this compound face's rates, though it would soon cover the face, so such growth may be false. As the precursor lands, a ligand already lets go of much of its hold on the metal, so its binding includes that, and its first barriers aren't those of the whole molecule. Whether a search finds such a form is partly chance, and can make similar precursors' binding differ by over 2 eV. The precursor's carbon has no sink in the model's main runs, so any that stays shuts the face, and limits the growth by assumption. A lack of deposition by the precursor alone, or a window's upper end, is therefore no sign that it's stable. In the other limit, if its carbon can also become graphite with no barrier, which may be too easy, the precursor alone first goes on depositing at 525 °C in rev-vdW-DF2. Only bare C atoms and chains become graphite, so any other fragments can jam the face, and delay that by over 100 K. Near or below the simulated amounts of CH3*, DFT's layers rebuild the face or react, so their saturation is unsure, and a real face may go on reacting.", "rev-vdW-DF2": 823.0, "r²SCAN+rVV10": 823.0, "optB88-vdW": 848.0, "RPBE": 723.0}, {"member": "θ-CuAl₂(001)", "note": "No temperature can be given in rev-vdW-DF2, r²SCAN+rVV10, optB88-vdW and RPBE. As the precursor lands, a ligand already lets go of much of its hold on the metal, so its binding includes that, and its first barriers aren't those of the whole molecule. Whether a search finds such a form is partly chance, and can make similar precursors' binding differ by over 2 eV. The precursor's carbon has no sink in the model's main runs, so any that stays shuts the face, and limits the growth by assumption. A lack of deposition by the precursor alone, or a window's upper end, is therefore no sign that it's stable. In the other limit, if its carbon can also become graphite with no barrier, which may be too easy, the precursor alone still stops up to 650 °C in rev-vdW-DF2. Other residues, or fragments that don't reach bare C, can still shut the face, so that is no sign of stability either. Near or below the simulated amounts of N*, DFT's layers rebuild the face or react, so their saturation is unsure, and a real face may go on reacting."}, {"member": "θ-CuAl₂(101)", "note": "With shared crowding, 648 K. Any metal from the precursor by itself grows at this compound face's rates, though it would soon cover the face, so such growth may be false. As the precursor lands, a ligand already lets go of much of its hold on the metal, so its binding includes that, and its first barriers aren't those of the whole molecule. Whether a search finds such a form is partly chance, and can make similar precursors' binding differ by over 2 eV. The precursor's carbon has no sink in the model's main runs, so any that stays shuts the face, and limits the growth by assumption. A lack of deposition by the precursor alone, or a window's upper end, is therefore no sign that it's stable. In the other limit, if its carbon can also become graphite with no barrier, which may be too easy, the precursor alone first goes on depositing at 400 °C in rev-vdW-DF2. Only bare C atoms and chains become graphite, so any other fragments can jam the face, and delay that by over 100 K. Near or below the simulated amounts of Cu*, C* and N*, DFT's layers rebuild the face or react, so their saturation is unsure, and a real face may go on reacting.", "rev-vdW-DF2": 598.0, "r²SCAN+rVV10": 498.0, "optB88-vdW": 623.0, "RPBE": 523.0}], "agreement": {"margin": 25.0, "all methods but RPBE": {"on_each_member's_sign": {"agree": 3, "disagree": 0}, "on_each_pair's_order": {"agree": 3, "disagree": 0}}, "all methods": {"on_each_member's_sign": {"agree": 3, "disagree": 0}, "on_each_pair's_order": {"agree": 3, "disagree": 0}}, "r²SCAN+rVV10 against rev-vdW-DF2": {"on_each_member's_sign": {"agree": 3, "disagree": 0}, "on_each_pair's_order": {"agree": 3, "disagree": 0}, "mean_difference": -33.3, "mean_absolute_difference_as_percent_of_the_mean_size": 5.7, "mean_absolute_difference_in_changes_between_members_as_percent_of_their_mean_size": 20.0}, "optB88-vdW against rev-vdW-DF2": {"on_each_member's_sign": {"agree": 3, "disagree": 0}, "on_each_pair's_order": {"agree": 3, "disagree": 0}, "mean_difference": 16.7, "mean_absolute_difference_as_percent_of_the_mean_size": 2.9, "mean_absolute_difference_in_changes_between_members_as_percent_of_their_mean_size": 5.0}, "RPBE against rev-vdW-DF2": {"on_each_member's_sign": {"agree": 2, "disagree": 0}, "on_each_pair's_order": {"agree": 1, "disagree": 0}, "mean_difference": -87.5, "mean_absolute_difference_as_percent_of_the_mean_size": 12.3, "mean_absolute_difference_in_changes_between_members_as_percent_of_their_mean_size": 11.1}}}, {"quantity": "the lowest temperature at which one dose of the precursor by itself leaves a C atom a nm² in broken ligands, in K", "methods_and_checks": ["Our own mean-field simulations of thermal ALD on one face of the film, every 25 °C from 50 to 650 °C, with rate constants from plane-wave DFT: rev-vdW-DF2's structures and vibrations, and each functional's single points. Doses are 10 Pa of the precursor for 2 s and 100 Pa of each co-reactant for 10 s. optB88-vdW is close kin to rev-vdW-DF2, and RPBE has no dispersion, which can give a molecule a false barrier to landing. The model has only the film's own surface and buries free carbon only where a quantity says so, so it can miss the decomposition that ends a real window. It assumes that by-products never return, so that an uphill cycle can run, that a dose of Si or B limits itself, and that just one layer of a compound film can react in a cycle, and mixes freely. It also assumes that H and a co-reactant's own species don't crowd the precursor's, though in DFT's layers they do. Many windows rest on that, so a note gives rev-vdW-DF2's value with shared crowding where it differs. Each cycle has its own list of steps, whose choice can change a carbon-bearing precursor's growth hundreds of times, and decide whether there is any. A full layer can jam, since a step's products need their whole size in it, which can give a false lack of growth. Growth can be very sensitive to those sizes: making one residue 7% smaller cut one cycle's a hundredfold, and giving fragments that differ only in H their own sizes, in place of one, moved some onsets by over 200 K, in several functionals alike. Growth counts as the film's where it's near its composition, the precursor doesn't go on depositing with its residues, and no one foreign solid stays favoured, with over one atom a nm² of its foreign elements on the face, through all the doses (in unlimited growth, the precursor's) of the last cycle, or of most of the last ones where they swing. One usually is after some dose, so a real film may be impure. Growth doesn't count as self-limited where a longer dose of the precursor, or of a co-reactant with Al or Zn, was found to raise the deposit steeply, to several layers. All four functionals put every checked deposition from a halide, a carbonyl or RuO4 too far uphill, by about half of its enthalpy's mean size, so a lack of growth, or etching, may be false even where they agree. This model missed our pass mark against published processes (70% of each outcome right, and temperatures within 50 K, better than guessing their median and 75% in order). So did an earlier version, whose cases guided its changes. It ran at its own doses, on flat faces, and is fitted to no case, but wasn't built blind to any. Growth counted, self-limited or not, at any temperature that the paper tried, unless one foreign solid stayed favoured. The figures are rev-vdW-DF2's. Its new cases are too few for a pass. Of 6 processes that grew the metal, it grew it in 3, but all of those are just old cases with one more dose. In 6 that grew an oxide or a nitride, it grew no metal, but nothing else either. For 7 precursors, its temperatures of decomposition were a mean 219 K from the published ones (42% of the absolute temperature; +162 K with its sign), or 120 K (23%; +40 K) if their carbon can become graphite, against 85 K for guessing their median. Many of the published ones are only upper bounds, and one is disputed. On the old cases, which are no test of the changes, it grew the metal in 19 of the 24 that did (RPBE in 4, and rev-vdW-DF2 in 2 if every adsorbate crowds every other), and wrongly in 3 of the 11 that didn't. It was off by 78 K (16%; +58 K) in 18 lowest reported temperatures of growth, against 47 K for guessing, and by 267 K (50%; +255 K) in 8 of decomposition, or 126 K (24%; +37 K) with graphite, against 86 K. Temperatures outside 50 to 650 °C count as those ends, and without graphite 9 of the 15 precursors didn't decompose below 650 °C. Most of the processes that grew the metal burn the ligands of Ru, Rh or Ir, and none confirms the model's growth from a chloride, or of a silicide or an aluminide. The model also missed our pass mark on published processes for Co, Cu, Ni, Pt, W and four nitrides, with no silicide or aluminide among them. They were listed beforehand, but the model was then changed after runs on closely related cycles, and a few weren't calculated. In rev-vdW-DF2 it grew the metal in 13 of 15 that did (7 if every adsorbate crowds every other, and 4 in RPBE), though two of those were only a Cu precursor's own decomposition. The count stayed at 13 until more of nitrogen's steps were added, which made it 14, but that came after these results had been seen, so the gain is no test. It grew the metal in just 2 of 12 more that had been set aside as poorer tests. It grew a conducting nitride in 2 of 10 that did, and only from 450 °C. Of 28 that gave an oxide, another nitride or nothing, it wrongly grew the conductor in 11 (4 with that crowding), and nothing in 14. With O₂ or O₃ as the only co-reactant, all 12 processes of Co, Cu, Ni and W really gave oxides, but it gave the metal in 7. It was off by a mean 122 K (23% of the absolute temperature; +89 K with its sign) in 11 lowest reported temperatures of growth, most of all on the nitrides, against 79 K for guessing their median. In 11 temperatures of decomposition, many only bounds and none on Cu or Ni, it was off by 264 K (51%; +264 K), or 135 K (26%; +84 K) with graphite, against 66 K. Those figures count as 650 °C the 2 that didn't grow below that, and the 7 that didn't decompose (1 with graphite)."], "members": [{"member": "Cu(111)", "note": "Perhaps lower in rev-vdW-DF2 and r²SCAN+rVV10. As the precursor lands, a ligand already lets go of much of its hold on the metal, so its binding includes that, and its first barriers aren't those of the whole molecule. Whether a search finds such a form is partly chance, and can make similar precursors' binding differ by over 2 eV. The precursor's carbon has no sink in the model's main runs, so any that stays shuts the face, and limits the growth by assumption. A lack of deposition by the precursor alone, or a window's upper end, is therefore no sign that it's stable. In the other limit, if its carbon can also become graphite with no barrier, which may be too easy, the precursor alone first goes on depositing at 50 °C in rev-vdW-DF2. Only bare C atoms and chains become graphite, so any other fragments can jam the face, and delay that by over 100 K.", "rev-vdW-DF2": 323.0, "r²SCAN+rVV10": 323.0, "optB88-vdW": 348.0, "RPBE": 723.0}, {"member": "η₂-CuAl(001)", "note": "Any metal from the precursor by itself grows at this compound face's rates, though it would soon cover the face, so such growth may be false. As the precursor lands, a ligand already lets go of much of its hold on the metal, so its binding includes that, and its first barriers aren't those of the whole molecule. Whether a search finds such a form is partly chance, and can make similar precursors' binding differ by over 2 eV. The precursor's carbon has no sink in the model's main runs, so any that stays shuts the face, and limits the growth by assumption. A lack of deposition by the precursor alone, or a window's upper end, is therefore no sign that it's stable. In the other limit, if its carbon can also become graphite with no barrier, which may be too easy, the precursor alone first goes on depositing at 525 °C in rev-vdW-DF2. Only bare C atoms and chains become graphite, so any other fragments can jam the face, and delay that by over 100 K. Near or below the simulated amounts of CH3*, DFT's layers rebuild the face or react, so their saturation is unsure, and a real face may go on reacting.", "rev-vdW-DF2": 373.0, "r²SCAN+rVV10": 373.0, "optB88-vdW": 348.0, "RPBE": 498.0}, {"member": "θ-CuAl₂(001)", "note": "Perhaps lower in rev-vdW-DF2, r²SCAN+rVV10, optB88-vdW and RPBE. As the precursor lands, a ligand already lets go of much of its hold on the metal, so its binding includes that, and its first barriers aren't those of the whole molecule. Whether a search finds such a form is partly chance, and can make similar precursors' binding differ by over 2 eV. The precursor's carbon has no sink in the model's main runs, so any that stays shuts the face, and limits the growth by assumption. A lack of deposition by the precursor alone, or a window's upper end, is therefore no sign that it's stable. In the other limit, if its carbon can also become graphite with no barrier, which may be too easy, the precursor alone still stops up to 650 °C in rev-vdW-DF2. Other residues, or fragments that don't reach bare C, can still shut the face, so that is no sign of stability either. Near or below the simulated amounts of N*, DFT's layers rebuild the face or react, so their saturation is unsure, and a real face may go on reacting.", "rev-vdW-DF2": 323.0, "r²SCAN+rVV10": 323.0, "optB88-vdW": 323.0, "RPBE": 323.0}, {"member": "θ-CuAl₂(101)", "note": "With shared crowding, 498 K. Any metal from the precursor by itself grows at this compound face's rates, though it would soon cover the face, so such growth may be false. As the precursor lands, a ligand already lets go of much of its hold on the metal, so its binding includes that, and its first barriers aren't those of the whole molecule. Whether a search finds such a form is partly chance, and can make similar precursors' binding differ by over 2 eV. The precursor's carbon has no sink in the model's main runs, so any that stays shuts the face, and limits the growth by assumption. A lack of deposition by the precursor alone, or a window's upper end, is therefore no sign that it's stable. In the other limit, if its carbon can also become graphite with no barrier, which may be too easy, the precursor alone first goes on depositing at 400 °C in rev-vdW-DF2. Only bare C atoms and chains become graphite, so any other fragments can jam the face, and delay that by over 100 K. Near or below the simulated amounts of Cu*, C* and N*, DFT's layers rebuild the face or react, so their saturation is unsure, and a real face may go on reacting.", "rev-vdW-DF2": 398.0, "r²SCAN+rVV10": 423.0, "optB88-vdW": 398.0, "RPBE": 448.0}], "agreement": {"margin": 25.0, "all methods but RPBE": {"on_each_member's_sign": {"agree": 4, "disagree": 0}, "on_each_pair's_order": {"agree": 2, "disagree": 0, "too_close_to_tell": 4}}, "all methods": {"on_each_member's_sign": {"agree": 4, "disagree": 0}, "on_each_pair's_order": {"agree": 1, "disagree": 3, "too_close_to_tell": 2}}, "r²SCAN+rVV10 against rev-vdW-DF2": {"on_each_member's_sign": {"agree": 4, "disagree": 0}, "on_each_pair's_order": {"agree": 4, "disagree": 0, "too_close_to_tell": 2}, "mean_difference": 6.25, "mean_absolute_difference_as_percent_of_the_mean_size": 1.8, "mean_absolute_difference_in_changes_between_members_as_percent_of_their_mean_size": 27.3}, "optB88-vdW against rev-vdW-DF2": {"on_each_member's_sign": {"agree": 4, "disagree": 0}, "on_each_pair's_order": {"agree": 2, "disagree": 0, "too_close_to_tell": 4}, "mean_difference": 0.0, "mean_absolute_difference_as_percent_of_the_mean_size": 3.5, "mean_absolute_difference_in_changes_between_members_as_percent_of_their_mean_size": 54.5}, "RPBE against rev-vdW-DF2": {"on_each_member's_sign": {"agree": 4, "disagree": 0}, "on_each_pair's_order": {"agree": 2, "disagree": 2, "too_close_to_tell": 2}, "mean_difference": 144.0, "mean_absolute_difference_as_percent_of_the_mean_size": 40.6, "mean_absolute_difference_in_changes_between_members_as_percent_of_their_mean_size": 463.6}}}, {"quantity": "the lowest temperature at which the precursor by itself goes on depositing if its carbon can also become graphite with no barrier, in K", "methods_and_checks": ["Our own mean-field simulations of thermal ALD on one face of the film, every 25 °C from 50 to 650 °C, with rate constants from plane-wave DFT: rev-vdW-DF2's structures and vibrations, and each functional's single points. Doses are 10 Pa of the precursor for 2 s and 100 Pa of each co-reactant for 10 s. optB88-vdW is close kin to rev-vdW-DF2, and RPBE has no dispersion, which can give a molecule a false barrier to landing. The model has only the film's own surface and buries free carbon only where a quantity says so, so it can miss the decomposition that ends a real window. It assumes that by-products never return, so that an uphill cycle can run, that a dose of Si or B limits itself, and that just one layer of a compound film can react in a cycle, and mixes freely. It also assumes that H and a co-reactant's own species don't crowd the precursor's, though in DFT's layers they do. Many windows rest on that, so a note gives rev-vdW-DF2's value with shared crowding where it differs. Each cycle has its own list of steps, whose choice can change a carbon-bearing precursor's growth hundreds of times, and decide whether there is any. A full layer can jam, since a step's products need their whole size in it, which can give a false lack of growth. Growth can be very sensitive to those sizes: making one residue 7% smaller cut one cycle's a hundredfold, and giving fragments that differ only in H their own sizes, in place of one, moved some onsets by over 200 K, in several functionals alike. Growth counts as the film's where it's near its composition, the precursor doesn't go on depositing with its residues, and no one foreign solid stays favoured, with over one atom a nm² of its foreign elements on the face, through all the doses (in unlimited growth, the precursor's) of the last cycle, or of most of the last ones where they swing. One usually is after some dose, so a real film may be impure. Growth doesn't count as self-limited where a longer dose of the precursor, or of a co-reactant with Al or Zn, was found to raise the deposit steeply, to several layers. All four functionals put every checked deposition from a halide, a carbonyl or RuO4 too far uphill, by about half of its enthalpy's mean size, so a lack of growth, or etching, may be false even where they agree. This model missed our pass mark against published processes (70% of each outcome right, and temperatures within 50 K, better than guessing their median and 75% in order). So did an earlier version, whose cases guided its changes. It ran at its own doses, on flat faces, and is fitted to no case, but wasn't built blind to any. Growth counted, self-limited or not, at any temperature that the paper tried, unless one foreign solid stayed favoured. The figures are rev-vdW-DF2's. Its new cases are too few for a pass. Of 6 processes that grew the metal, it grew it in 3, but all of those are just old cases with one more dose. In 6 that grew an oxide or a nitride, it grew no metal, but nothing else either. For 7 precursors, its temperatures of decomposition were a mean 219 K from the published ones (42% of the absolute temperature; +162 K with its sign), or 120 K (23%; +40 K) if their carbon can become graphite, against 85 K for guessing their median. Many of the published ones are only upper bounds, and one is disputed. On the old cases, which are no test of the changes, it grew the metal in 19 of the 24 that did (RPBE in 4, and rev-vdW-DF2 in 2 if every adsorbate crowds every other), and wrongly in 3 of the 11 that didn't. It was off by 78 K (16%; +58 K) in 18 lowest reported temperatures of growth, against 47 K for guessing, and by 267 K (50%; +255 K) in 8 of decomposition, or 126 K (24%; +37 K) with graphite, against 86 K. Temperatures outside 50 to 650 °C count as those ends, and without graphite 9 of the 15 precursors didn't decompose below 650 °C. Most of the processes that grew the metal burn the ligands of Ru, Rh or Ir, and none confirms the model's growth from a chloride, or of a silicide or an aluminide. The model also missed our pass mark on published processes for Co, Cu, Ni, Pt, W and four nitrides, with no silicide or aluminide among them. They were listed beforehand, but the model was then changed after runs on closely related cycles, and a few weren't calculated. In rev-vdW-DF2 it grew the metal in 13 of 15 that did (7 if every adsorbate crowds every other, and 4 in RPBE), though two of those were only a Cu precursor's own decomposition. The count stayed at 13 until more of nitrogen's steps were added, which made it 14, but that came after these results had been seen, so the gain is no test. It grew the metal in just 2 of 12 more that had been set aside as poorer tests. It grew a conducting nitride in 2 of 10 that did, and only from 450 °C. Of 28 that gave an oxide, another nitride or nothing, it wrongly grew the conductor in 11 (4 with that crowding), and nothing in 14. With O₂ or O₃ as the only co-reactant, all 12 processes of Co, Cu, Ni and W really gave oxides, but it gave the metal in 7. It was off by a mean 122 K (23% of the absolute temperature; +89 K with its sign) in 11 lowest reported temperatures of growth, most of all on the nitrides, against 79 K for guessing their median. In 11 temperatures of decomposition, many only bounds and none on Cu or Ni, it was off by 264 K (51%; +264 K), or 135 K (26%; +84 K) with graphite, against 66 K. Those figures count as 650 °C the 2 that didn't grow below that, and the 7 that didn't decompose (1 with graphite)."], "members": [{"member": "Cu(111)", "note": "No temperature can be given in RPBE. Perhaps lower in rev-vdW-DF2, r²SCAN+rVV10 and optB88-vdW. As the precursor lands, a ligand already lets go of much of its hold on the metal, so its binding includes that, and its first barriers aren't those of the whole molecule. Whether a search finds such a form is partly chance, and can make similar precursors' binding differ by over 2 eV. The precursor's carbon has no sink in the model's main runs, so any that stays shuts the face, and limits the growth by assumption. A lack of deposition by the precursor alone, or a window's upper end, is therefore no sign that it's stable. In the other limit, if its carbon can also become graphite with no barrier, which may be too easy, the precursor alone first goes on depositing at 50 °C in rev-vdW-DF2. Only bare C atoms and chains become graphite, so any other fragments can jam the face, and delay that by over 100 K.", "rev-vdW-DF2": 323.0, "r²SCAN+rVV10": 323.0, "optB88-vdW": 323.0}, {"member": "η₂-CuAl(001)", "note": "With shared crowding, 823 K. Any metal from the precursor by itself grows at this compound face's rates, though it would soon cover the face, so such growth may be false. As the precursor lands, a ligand already lets go of much of its hold on the metal, so its binding includes that, and its first barriers aren't those of the whole molecule. Whether a search finds such a form is partly chance, and can make similar precursors' binding differ by over 2 eV. The precursor's carbon has no sink in the model's main runs, so any that stays shuts the face, and limits the growth by assumption. A lack of deposition by the precursor alone, or a window's upper end, is therefore no sign that it's stable. In the other limit, if its carbon can also become graphite with no barrier, which may be too easy, the precursor alone first goes on depositing at 525 °C in rev-vdW-DF2. Only bare C atoms and chains become graphite, so any other fragments can jam the face, and delay that by over 100 K. Near or below the simulated amounts of CH3*, DFT's layers rebuild the face or react, so their saturation is unsure, and a real face may go on reacting.", "rev-vdW-DF2": 798.0, "r²SCAN+rVV10": 823.0, "optB88-vdW": 773.0, "RPBE": 723.0}, {"member": "θ-CuAl₂(001)", "note": "No temperature can be given in rev-vdW-DF2, r²SCAN+rVV10, optB88-vdW and RPBE. As the precursor lands, a ligand already lets go of much of its hold on the metal, so its binding includes that, and its first barriers aren't those of the whole molecule. Whether a search finds such a form is partly chance, and can make similar precursors' binding differ by over 2 eV. The precursor's carbon has no sink in the model's main runs, so any that stays shuts the face, and limits the growth by assumption. A lack of deposition by the precursor alone, or a window's upper end, is therefore no sign that it's stable. In the other limit, if its carbon can also become graphite with no barrier, which may be too easy, the precursor alone still stops up to 650 °C in rev-vdW-DF2. Other residues, or fragments that don't reach bare C, can still shut the face, so that is no sign of stability either. Near or below the simulated amounts of N*, DFT's layers rebuild the face or react, so their saturation is unsure, and a real face may go on reacting."}, {"member": "θ-CuAl₂(101)", "note": "With shared crowding, 698 K. Any metal from the precursor by itself grows at this compound face's rates, though it would soon cover the face, so such growth may be false. As the precursor lands, a ligand already lets go of much of its hold on the metal, so its binding includes that, and its first barriers aren't those of the whole molecule. Whether a search finds such a form is partly chance, and can make similar precursors' binding differ by over 2 eV. The precursor's carbon has no sink in the model's main runs, so any that stays shuts the face, and limits the growth by assumption. A lack of deposition by the precursor alone, or a window's upper end, is therefore no sign that it's stable. In the other limit, if its carbon can also become graphite with no barrier, which may be too easy, the precursor alone first goes on depositing at 400 °C in rev-vdW-DF2. Only bare C atoms and chains become graphite, so any other fragments can jam the face, and delay that by over 100 K. Near or below the simulated amounts of Cu*, C* and N*, DFT's layers rebuild the face or react, so their saturation is unsure, and a real face may go on reacting.", "rev-vdW-DF2": 673.0, "r²SCAN+rVV10": 498.0, "optB88-vdW": 723.0, "RPBE": 523.0}], "agreement": {"margin": 25.0, "all methods but RPBE": {"on_each_member's_sign": {"agree": 3, "disagree": 0}, "on_each_pair's_order": {"agree": 3, "disagree": 0}}, "all methods": {"on_each_member's_sign": {"agree": 3, "disagree": 0}, "on_each_pair's_order": {"agree": 3, "disagree": 0}}, "r²SCAN+rVV10 against rev-vdW-DF2": {"on_each_member's_sign": {"agree": 3, "disagree": 0}, "on_each_pair's_order": {"agree": 3, "disagree": 0}, "mean_difference": -50.0, "mean_absolute_difference_as_percent_of_the_mean_size": 11.1, "mean_absolute_difference_in_changes_between_members_as_percent_of_their_mean_size": 42.1}, "optB88-vdW against rev-vdW-DF2": {"on_each_member's_sign": {"agree": 3, "disagree": 0}, "on_each_pair's_order": {"agree": 3, "disagree": 0}, "mean_difference": 8.33, "mean_absolute_difference_as_percent_of_the_mean_size": 4.2, "mean_absolute_difference_in_changes_between_members_as_percent_of_their_mean_size": 15.8}, "RPBE against rev-vdW-DF2": {"on_each_member's_sign": {"agree": 2, "disagree": 0}, "on_each_pair's_order": {"agree": 1, "disagree": 0}, "mean_difference": -112.0, "mean_absolute_difference_as_percent_of_the_mean_size": 15.3, "mean_absolute_difference_in_changes_between_members_as_percent_of_their_mean_size": 60.0}}}, {"quantity": "the width of the film's window of self-limited growth up to 400 °C, in K (25 for each temperature in it)", "methods_and_checks": ["Our own mean-field simulations of thermal ALD on one face of the film, every 25 °C from 50 to 650 °C, with rate constants from plane-wave DFT: rev-vdW-DF2's structures and vibrations, and each functional's single points. Doses are 10 Pa of the precursor for 2 s and 100 Pa of each co-reactant for 10 s. optB88-vdW is close kin to rev-vdW-DF2, and RPBE has no dispersion, which can give a molecule a false barrier to landing. The model has only the film's own surface and buries free carbon only where a quantity says so, so it can miss the decomposition that ends a real window. It assumes that by-products never return, so that an uphill cycle can run, that a dose of Si or B limits itself, and that just one layer of a compound film can react in a cycle, and mixes freely. It also assumes that H and a co-reactant's own species don't crowd the precursor's, though in DFT's layers they do. Many windows rest on that, so a note gives rev-vdW-DF2's value with shared crowding where it differs. Each cycle has its own list of steps, whose choice can change a carbon-bearing precursor's growth hundreds of times, and decide whether there is any. A full layer can jam, since a step's products need their whole size in it, which can give a false lack of growth. Growth can be very sensitive to those sizes: making one residue 7% smaller cut one cycle's a hundredfold, and giving fragments that differ only in H their own sizes, in place of one, moved some onsets by over 200 K, in several functionals alike. Growth counts as the film's where it's near its composition, the precursor doesn't go on depositing with its residues, and no one foreign solid stays favoured, with over one atom a nm² of its foreign elements on the face, through all the doses (in unlimited growth, the precursor's) of the last cycle, or of most of the last ones where they swing. One usually is after some dose, so a real film may be impure. Growth doesn't count as self-limited where a longer dose of the precursor, or of a co-reactant with Al or Zn, was found to raise the deposit steeply, to several layers. All four functionals put every checked deposition from a halide, a carbonyl or RuO4 too far uphill, by about half of its enthalpy's mean size, so a lack of growth, or etching, may be false even where they agree. This model missed our pass mark against published processes (70% of each outcome right, and temperatures within 50 K, better than guessing their median and 75% in order). So did an earlier version, whose cases guided its changes. It ran at its own doses, on flat faces, and is fitted to no case, but wasn't built blind to any. Growth counted, self-limited or not, at any temperature that the paper tried, unless one foreign solid stayed favoured. The figures are rev-vdW-DF2's. Its new cases are too few for a pass. Of 6 processes that grew the metal, it grew it in 3, but all of those are just old cases with one more dose. In 6 that grew an oxide or a nitride, it grew no metal, but nothing else either. For 7 precursors, its temperatures of decomposition were a mean 219 K from the published ones (42% of the absolute temperature; +162 K with its sign), or 120 K (23%; +40 K) if their carbon can become graphite, against 85 K for guessing their median. Many of the published ones are only upper bounds, and one is disputed. On the old cases, which are no test of the changes, it grew the metal in 19 of the 24 that did (RPBE in 4, and rev-vdW-DF2 in 2 if every adsorbate crowds every other), and wrongly in 3 of the 11 that didn't. It was off by 78 K (16%; +58 K) in 18 lowest reported temperatures of growth, against 47 K for guessing, and by 267 K (50%; +255 K) in 8 of decomposition, or 126 K (24%; +37 K) with graphite, against 86 K. Temperatures outside 50 to 650 °C count as those ends, and without graphite 9 of the 15 precursors didn't decompose below 650 °C. Most of the processes that grew the metal burn the ligands of Ru, Rh or Ir, and none confirms the model's growth from a chloride, or of a silicide or an aluminide. The model also missed our pass mark on published processes for Co, Cu, Ni, Pt, W and four nitrides, with no silicide or aluminide among them. They were listed beforehand, but the model was then changed after runs on closely related cycles, and a few weren't calculated. In rev-vdW-DF2 it grew the metal in 13 of 15 that did (7 if every adsorbate crowds every other, and 4 in RPBE), though two of those were only a Cu precursor's own decomposition. The count stayed at 13 until more of nitrogen's steps were added, which made it 14, but that came after these results had been seen, so the gain is no test. It grew the metal in just 2 of 12 more that had been set aside as poorer tests. It grew a conducting nitride in 2 of 10 that did, and only from 450 °C. Of 28 that gave an oxide, another nitride or nothing, it wrongly grew the conductor in 11 (4 with that crowding), and nothing in 14. With O₂ or O₃ as the only co-reactant, all 12 processes of Co, Cu, Ni and W really gave oxides, but it gave the metal in 7. It was off by a mean 122 K (23% of the absolute temperature; +89 K with its sign) in 11 lowest reported temperatures of growth, most of all on the nitrides, against 79 K for guessing their median. In 11 temperatures of decomposition, many only bounds and none on Cu or Ni, it was off by 264 K (51%; +264 K), or 135 K (26%; +84 K) with graphite, against 66 K. Those figures count as 650 °C the 2 that didn't grow below that, and the 7 that didn't decompose (1 with graphite)."], "members": [{"member": "Cu(111)", "note": "As the precursor lands, a ligand already lets go of much of its hold on the metal, so its binding includes that, and its first barriers aren't those of the whole molecule. Whether a search finds such a form is partly chance, and can make similar precursors' binding differ by over 2 eV. The precursor's carbon has no sink in the model's main runs, so any that stays shuts the face, and limits the growth by assumption. A lack of deposition by the precursor alone, or a window's upper end, is therefore no sign that it's stable. In the other limit, if its carbon can also become graphite with no barrier, which may be too easy, the precursor alone first goes on depositing at 50 °C in rev-vdW-DF2. Only bare C atoms and chains become graphite, so any other fragments can jam the face, and delay that by over 100 K.", "rev-vdW-DF2": 0.0, "r²SCAN+rVV10": 0.0, "optB88-vdW": 0.0, "RPBE": 0.0}, {"member": "η₂-CuAl(001)", "note": "Any metal from the precursor by itself grows at this compound face's rates, though it would soon cover the face, so such growth may be false. As the precursor lands, a ligand already lets go of much of its hold on the metal, so its binding includes that, and its first barriers aren't those of the whole molecule. Whether a search finds such a form is partly chance, and can make similar precursors' binding differ by over 2 eV. The precursor's carbon has no sink in the model's main runs, so any that stays shuts the face, and limits the growth by assumption. A lack of deposition by the precursor alone, or a window's upper end, is therefore no sign that it's stable. In the other limit, if its carbon can also become graphite with no barrier, which may be too easy, the precursor alone first goes on depositing at 525 °C in rev-vdW-DF2. Only bare C atoms and chains become graphite, so any other fragments can jam the face, and delay that by over 100 K. Near or below the simulated amounts of CH3*, DFT's layers rebuild the face or react, so their saturation is unsure, and a real face may go on reacting.", "rev-vdW-DF2": 0.0, "r²SCAN+rVV10": 0.0, "optB88-vdW": 0.0, "RPBE": 0.0}, {"member": "θ-CuAl₂(001)", "note": "As the precursor lands, a ligand already lets go of much of its hold on the metal, so its binding includes that, and its first barriers aren't those of the whole molecule. Whether a search finds such a form is partly chance, and can make similar precursors' binding differ by over 2 eV. The precursor's carbon has no sink in the model's main runs, so any that stays shuts the face, and limits the growth by assumption. A lack of deposition by the precursor alone, or a window's upper end, is therefore no sign that it's stable. In the other limit, if its carbon can also become graphite with no barrier, which may be too easy, the precursor alone still stops up to 650 °C in rev-vdW-DF2. Other residues, or fragments that don't reach bare C, can still shut the face, so that is no sign of stability either. Near or below the simulated amounts of N*, DFT's layers rebuild the face or react, so their saturation is unsure, and a real face may go on reacting.", "rev-vdW-DF2": 0.0, "r²SCAN+rVV10": 0.0, "optB88-vdW": 0.0, "RPBE": 0.0}, {"member": "θ-CuAl₂(101)", "note": "Any metal from the precursor by itself grows at this compound face's rates, though it would soon cover the face, so such growth may be false. As the precursor lands, a ligand already lets go of much of its hold on the metal, so its binding includes that, and its first barriers aren't those of the whole molecule. Whether a search finds such a form is partly chance, and can make similar precursors' binding differ by over 2 eV. The precursor's carbon has no sink in the model's main runs, so any that stays shuts the face, and limits the growth by assumption. A lack of deposition by the precursor alone, or a window's upper end, is therefore no sign that it's stable. In the other limit, if its carbon can also become graphite with no barrier, which may be too easy, the precursor alone first goes on depositing at 400 °C in rev-vdW-DF2. Only bare C atoms and chains become graphite, so any other fragments can jam the face, and delay that by over 100 K. Growth counts as self-limited at 275 °C in RPBE, though it's unlimited at a lower temperature. Only thresholds tell the two apart, so it may still rise in step with the dose. At 225 and 300 °C in rev-vdW-DF2 the cycles don't settle, but swing, and their mean is given. Such swings need the model's uniform layer, and may not be real. In rev-vdW-DF2 at 300 and 350 to 400 °C a dose converts or removes nearly all of the main solid in the one layer within reach, so with a deeper reach it might go on. Near or below the simulated amounts of Cu*, C* and N*, DFT's layers rebuild the face or react, so their saturation is unsure, and a real face may go on reacting.", "rev-vdW-DF2": 0.0, "r²SCAN+rVV10": 0.0, "optB88-vdW": 0.0, "RPBE": 0.0}], "agreement": {"margin": 25.0, "all methods but RPBE": {"on_each_member's_sign": {"agree": 0, "disagree": 0, "too_close_to_tell": 4}, "on_each_pair's_order": {"agree": 0, "disagree": 0, "too_close_to_tell": 6}}, "all methods": {"on_each_member's_sign": {"agree": 0, "disagree": 0, "too_close_to_tell": 4}, "on_each_pair's_order": {"agree": 0, "disagree": 0, "too_close_to_tell": 6}}, "r²SCAN+rVV10 against rev-vdW-DF2": {"on_each_member's_sign": {"agree": 0, "disagree": 0, "too_close_to_tell": 4}, "on_each_pair's_order": {"agree": 0, "disagree": 0, "too_close_to_tell": 6}, "mean_difference": 0.0, "mean_absolute_difference_as_percent_of_the_mean_size": null, "mean_absolute_difference_in_changes_between_members_as_percent_of_their_mean_size": null}, "optB88-vdW against rev-vdW-DF2": {"on_each_member's_sign": {"agree": 0, "disagree": 0, "too_close_to_tell": 4}, "on_each_pair's_order": {"agree": 0, "disagree": 0, "too_close_to_tell": 6}, "mean_difference": 0.0, "mean_absolute_difference_as_percent_of_the_mean_size": null, "mean_absolute_difference_in_changes_between_members_as_percent_of_their_mean_size": null}, "RPBE against rev-vdW-DF2": {"on_each_member's_sign": {"agree": 0, "disagree": 0, "too_close_to_tell": 4}, "on_each_pair's_order": {"agree": 0, "disagree": 0, "too_close_to_tell": 6}, "mean_difference": 0.0, "mean_absolute_difference_as_percent_of_the_mean_size": null, "mean_absolute_difference_in_changes_between_members_as_percent_of_their_mean_size": null}}}]}